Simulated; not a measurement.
{"reaction": "RuOF4 + SiHCl3 → RuO(SiCl3)F3 + HF", "what": "Silylation in the gas: the SiCl3 of SiHCl3 takes the place of F on Ru, and that leaves with its H.", "about": "One reaction of two uncharged molecules in the gas. The first is a precursor for atomic layer or chemical vapour deposition, a fragment of one or the product of its earlier exchanges, and the other a co-reactant, etchant, by-product or radical that it may meet. Such reactions run where doses overlap, and are only analogues of those on a surface. The reaction was listed by rule, so the same pair may react faster in another way, and its molecules may never have been made. Each is taken as a monomer, though some, such as BH3 and many of Al's, dimerise. Formulas show which atoms are joined, and no multiple bonds.", "method": {"program": "PySCF 2.15.1, in Gaussian basis sets with density fitting. Elements beyond Kr have scalar-relativistic core potentials, and lighter ones no relativity.", "search": "The learned potential OrbMol-v2 searched each molecule's shapes, conformers and spins. It sought the path from random guesses with the bonds half made, and by drawing the free molecules together, and followed each saddle down on both sides. Isomers of one complex are taken to interconvert freely.", "structures": "The lowest few forms of each molecule and the lowest path's saddles were relaxed in ωB97X-D3(BJ), in def2-TZVP with def2-SVP on C and H. So were that path's intermediates, and the reactants' complex and the deepest one where the potential binds them by over 34 kJ/mol, in one whole spin. That functional also gave the harmonic vibrations (by finite differences), the dipoles, the Mayer bond orders and the Hirshfeld charges, whose free atoms are spherical, spin-restricted Hartree–Fock ones.", "energies": "Single points on those structures in def2-TZVPD, with no counterpoise correction. ωB97M-V is the main method, and each molecule has the spin that is lowest in it. Open shells are unrestricted, and so is a singlet saddle, pair's complex or molecule with a partly filled d shell, where ωB97X-D3(BJ) finds that lower. Those states were tested for stability only in that functional, from which the others start. The d⁰ molecules of Cr, Ru and Os were tested too, unless a doubt says otherwise, but are taken as open shells only where all four functionals prefer that by 8 kJ/mol or more, since exact exchange favours it. Other singlet molecules are restricted and untested. r²SCAN has no exact exchange, and usually puts barriers too low. Spin–orbit coupling is left out, but for the levels of free O, OH and halogen atoms, which are from separate first-order PBE0 runs in our DFT code.", "CCSD(T)": "On restricted Hartree–Fock orbitals with a frozen core, in def2-TZVPP, plus MP2's change on going to def2-QZVPP. It isn't extrapolated to a complete basis. Transition metals' outer s and p shells, and the d shells of Ga to Br and In to I, are correlated in these valence bases with no counterpoise correction, which overbinds their saddles and complexes (by up to 26 kJ/mol, or 39%, in a few tests in MP2).", "thermal_terms": "Ideal gases at 1 bar, of rigid rotors with unscaled harmonic vibrations, each in one conformer. The entropy of modes under about 100 cm⁻¹ is damped by Grimme's formula. All the methods share these terms.", "rates": "Transition-state theory from the free reactants over each saddle, with Eckart's tunnelling. That is in series with their meeting, as hard spheres 5 Å across, and with the products' parting, by detailed balance with such a meeting (or for a single product, with its falling apart at kT/h). They're forward rates, in the limit of high pressure, with any complex in a steady state. An error of 10 kJ/mol changes one eightfold at 300 °C. The shared entropies' error can be tenfold too, and isn't in the spread."}, "known_errors": ["Against measurements on small molecules, ωB97M-V missed three of our five marks. Its reaction enthalpies are off by 7 kJ/mol on average (8%) in 27 cases with no transition metal, which passed, and by 20 (24%) in 14 with one, which missed. Its 16 rates of abstraction are off threefold on average, which passed. Its 12 other rates are off twentyfold, and their changes between like cases by 106%, which missed. The worst are its only two of transition metals: Ti(NMe2)4 with NH3 is ten million times too slow, for no known reason, and Fe(CO)4 with H2, which changes spin, 20,000 times too fast. Its 20 activation energies are off by 7 kJ/mol (42%), which missed. In that order CCSD(T), which lacks that Ti case, is off by 6%, 16%, elevenfold, eightfold and 21%. Four more cases have no calculated rate. Nearly all the rates are of silanes and germanes, and none is of Mo, W, Ru, Rh or Ir, nor of an exchange between centres, a silylation, an addition to an oxo or a transfer of O.", "In 47 random cases with a rate, most of them small, a separate search from other random starts gave one over ten times higher in 1 (2%), by 300,000 times, and over ten times lower in 2.", "DFT refines only the potential's lowest saddle for a stage, unless that fails. "], "molecules": {"RuOF4": {"spin": "singlet", "other_spins_over_it_kJ_mol": {"triplet": {"ωB97M-V": 39.7, "PW6B95-D3(BJ)": 29.9, "PBE0-D3(BJ)": 22.1, "r²SCAN-D4": 12.0}}, "reacting_bonds": ["Ru–F 1.83 Å, order 0.83"], "charges_e": ["Ru +1.00"], "dipole_D": 2.36, "symmetry_number": 4}, "SiHCl3": {"spin": "singlet", "reacting_bonds": ["H–Si 1.47 Å, order 0.94"], "dipole_D": 0.83, "symmetry_number": 3}, "RuO(SiCl3)F3": {"spin": "singlet", "reacting_bonds": ["Ru–Si 2.41 Å, order 0.81"], "charges_e": ["Ru +0.75"], "dipole_D": 3.26, "symmetry_number": 1}, "HF": {"spin": "singlet", "reacting_bonds": ["H–F 0.93 Å, order 0.97"], "dipole_D": 1.9, "symmetry_number": 1}}, "reaction_enthalpy_at_298_K_kJ_mol": {"ωB97M-V": -96.9, "PW6B95-D3(BJ)": -94.4, "PBE0-D3(BJ)": -92.6, "r²SCAN-D4": -62.8, "CCSD(T)": -99.1, "range": "36.3 kJ/mol, 41% of their mean size", "signs": "agree"}, "of_which_zero_point_kJ_mol": -3.4, "reaction_entropy_at_298_K_J_mol_K": -9.1, "ωB97M-V_reaction_free_energy_at_1_bar_kJ_mol": {"100 °C": -92.7, "200 °C": -90.9, "300 °C": -89.1, "400 °C": -87.3}, "paths": [{"whole_spin": "singlet", "tries": 192, "path": "The lowest found. A lower one may exist.", "stages": [{"saddle_between": "the reactants' complex and the products' complex, by descents in DFT", "imaginary_mode_cm-1": "1275i", "enthalpy_over_the_free_reactants_at_298_K_kJ_mol": {"ωB97M-V": 142.4, "PW6B95-D3(BJ)": 132.9, "PBE0-D3(BJ)": 126.2, "r²SCAN-D4": 115.0, "CCSD(T)": 129.0, "range": "27.4 kJ/mol, 21% of their mean size", "signs": "agree"}, "of_which_zero_point_kJ_mol": -5.8, "entropy_at_298_K_J_mol_K": -164.0, "parting": ["Ru–F 2.01 Å, order 0.54", "H–Si 1.72 Å, order 0.35"], "forming": ["Ru–Si 2.77 Å, order 0.45", "H–F 1.36 Å, order 0.23"], "other_bonds_between_the_two": ["Ru–H 1.73 Å, order 0.31"], "charge_on_the_first_reactants_atoms_e": -0.25, "structure_Å": "Ru 0.00 0.00 0.00; F 0.60 1.00 1.40; F 1.37 -1.38 0.51; F -1.02 -0.90 1.27; F 1.44 0.72 -0.95; O -1.19 0.56 -0.91; Cl -0.12 -0.88 -3.56; Si -0.44 -1.96 -1.91; H 0.53 -1.56 -0.54; Cl 0.64 -3.66 -1.92; Cl -2.37 -2.32 -1.56"}]}], "rates": {"°C": [100, 200, 300, 400], "log10_rate_constant_cm3_per_molecule_and_s": {"ωB97M-V": [-34.5, -30.4, -27.6, -25.7], "PW6B95-D3(BJ)": [-33.1, -29.3, -26.8, -24.9], "PBE0-D3(BJ)": [-32.2, -28.6, -26.2, -24.4], "r²SCAN-D4": [-30.6, -27.3, -25.1, -23.5], "CCSD(T)": [-32.6, -28.9, -26.4, -24.6], "range": [3.9, 3.1, 2.5, 2.2]}, "ωB97M-V_log10_chance_per_collision": [-24.9, -20.8, -18.1, -16.2], "ωB97M-V_limited_at_300_°C_by": "a saddle", "ωB97M-V_tunnelling_factor_at_the_highest_saddle": [3.6, 2.0, 1.6, 1.4]}, "doubts": ["Some of these results are doubtful; see the notes after them."], "notes_on_the_results": {"doubts": ["In ωB97X-D3(BJ) RuO(SiCl3)F3 has a singlet form at least 152 kJ/mol lower, in which a new Si–F bond has formed and a ligand has left the Ru, so it may not last."]}, "run_times": ["search over shapes, conformers and spins, with the learned potential OrbMol-v2, 4 runs (2 to 9 atoms): 12 to 49 s each on 4 vCPUs (AMD EPYC).", "ωB97X-D3(BJ) relaxations and vibrations, and single points in four functionals, in PySCF, 2 runs (6 to 9 atoms): 3,253 to 3,889 s each on 16 vCPUs (AMD EPYC, Intel Xeon).", "ωB97X-D3(BJ) relaxations and vibrations, and single points in four functionals, in PySCF (5 atoms): 83 s on 8 vCPUs (Intel Xeon).", "ωB97X-D3(BJ) relaxations and vibrations, and single points in four functionals, in PySCF (2 atoms): 10 s on 4 vCPUs (AMD EPYC).", "search for a reaction's path, with the learned potential OrbMol-v2, 2 runs (11 atoms): 186 to 371 s each on 16 vCPUs (AMD EPYC, Intel Xeon).", "ωB97X-D3(BJ) saddle search and vibrations, and single points in four functionals, in PySCF (11 atoms): 3,361 s on 16 vCPUs (AMD EPYC).", "CCSD(T) in a triple-zeta basis, and MP2 in that and a quadruple-zeta one, in PySCF, 2 runs (9 to 11 atoms): 2,347 to 4,904 s each on 32 vCPUs (AMD EPYC).", "CCSD(T) in a triple-zeta basis, and MP2 in that and a quadruple-zeta one, in PySCF (6 atoms): 455 s on 8 vCPUs (Intel Xeon).", "CCSD(T) in a triple-zeta basis, and MP2 in that and a quadruple-zeta one, in PySCF, 2 runs (2 to 5 atoms): 4 to 143 s each on 4 vCPUs (AMD EPYC)."]}